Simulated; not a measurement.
{"formula": "La3AuIn3", "space_group": "C2/m", "property": "orbital make-up of the electronic states", "method": {"name": "r²SCAN, with Löwdin's projections of the states", "program": "our DFT code", "known_error": "In our tests on 61 crystals, our DFT code and VASP agreed within 0.05 eV on a centre and 1 point on a share nine times in ten, but another choice of orbitals often changes a share by 10 to 60% of itself, and typically moves a centre by 0.1 eV, or by 0.3 for an early metal's d and 0.7 for a metal's p."}, "notes": ["Our DFT code projects the states on free atoms' orbitals, made orthogonal by Löwdin's method, and our own script averages over energy, so counts and shares are approximate.", "A shell's centre is the mean energy of the middle 80% of its filled states, over all its element's atoms, and its marks are the means around their 10% and 90% points. Its count includes its share of the bonds, so a formally empty shell has one too.", "Energies are from the Fermi level, and states are counted down to −12 eV, or −17 for La 5d, In 5s and In 5p. A shell may have gaps between its marks, so its centre is a mean and needn't be a level. Weight in a distant band can pull a mark far out, and the centre too.", "Densities of states are of both spins, and are converged to about 5%, except beside narrow peaks and in dips. Those at the Fermi level are averaged over about 0.1 eV, so beside a steep edge they take in its tail.", "The rest of the states lies in shells that aren't named, such as most elements' outer s, or in no orbital, as between the atoms. Most metals' empty p shells aren't projected on, so their neighbours' counts and shares take in part of that weight.", "The d shell of La is wide enough to take in part of the neighbours' states, so its weight in the filled states and at the Fermi level can be too high.", "The f shell of La is empty in the free atom, so its count is mixed in from other states, and its weight in the filled states and at the Fermi level depends much on the projection.", "These states are calculated without spin–orbit coupling, which would split Au 5d and In 5p."], "values": {"filled_shells": {"La 5d": {"electrons_per_atom": 2.0, "centre_eV": -1.65, "lower_mark_eV": -5.4, "upper_mark_eV": -0.2}, "La 4f": {"electrons_per_atom": 0.1, "centre_eV": -1.06, "lower_mark_eV": -4.2, "upper_mark_eV": -0.2}, "Au 5d": {"electrons_per_atom": 9.5, "centre_eV": -4.6, "lower_mark_eV": -5.3, "upper_mark_eV": -3.9}, "In 5s": {"electrons_per_atom": 1.2, "centre_eV": -5.38, "lower_mark_eV": -7.0, "upper_mark_eV": -2.4}, "In 5p": {"electrons_per_atom": 2.3, "centre_eV": -1.56, "lower_mark_eV": -4.9, "upper_mark_eV": -0.3}}, "states_at_the_fermi_level_per_eV_per_atom": 0.61, "mean_states_per_eV_per_atom_in_ranges_from_the_fermi_level": {"−1.5 to 0 eV": 0.86, "−0.3 to 0 eV": 0.8, "0 to 0.3 eV": 0.66, "0 to 1.5 eV": 0.75}, "shares_at_the_fermi_level_percent": {"La 5d": 51, "In 5p": 34, "La 4f": 5, "Au 5d": 2, "In 5s": 1, "the rest": 7}, "states_at_the_fermi_level_per_eV_per_atom_of_its_element": {"La 5d": 0.72, "La 4f": 0.076, "Au 5d": 0.078, "In 5s": 0.018, "In 5p": 0.49}}, "structure": {"cell": {"a": 11.597, "b": 4.816, "c": 16.209, "beta": 112.1}, "sites": [["La", "4i", 0.0039, 0, 0.264], ["La", "4i", 0.178, 0, 0.5778], ["La", "4i", 0.3416, 0, 0.8854], ["Au", "4i", 0.3643, 0, 0.114], ["In", "4i", 0.0977, 0, 0.9611], ["In", "4i", 0.296, 0, 0.2677], ["In", "4i", 0.4638, 0, 0.5774]], "relaxed_in": "r²SCAN", "starting_structure": "a guess, made by putting other elements into a known structure and scaling its cell"}, "ground_state": {"method": "r²SCAN", "program": "our DFT code", "energy_above_hull_meV_per_atom": 45, "magnetic_order": "none"}, "notes_on_the_results": {"notes": ["Within 1.5 eV of the Fermi level the density of states, per eV and atom and averaged over about 0.1 eV, is highest (1.47) at the upper end of that range. Within 1.5 eV of the Fermi level it is lowest (0.52) at +0.10 eV."]}, "run_times": {"this_property": ["Our DFT code, r²SCAN single point with density of states (14 atoms, 8×8×8 k-mesh, 15×15×15 k-mesh for the density of states): 8.0 min on 16 vCPUs (Intel Xeon)."]}}